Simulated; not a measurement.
{"title": "Diffusion of Br through CoSi₂, as an interstitial", "series": ["Br in silicides, between the sites", "Light impurities in CoSi₂, between the sites"], "method": "Plane-wave PAW DFT in VASP 6.6.1, in a neutral periodic cell of the ideal crystal, of fixed size, with no spin–orbit coupling. The supercells have no spin, though PBEsol tested the guest's main structures for a moment. The learned potentials PET-OMat-S 1.0 and PET-MAD-S 1.6 proposed structures and shaped the optimiser's steps, and give none of the values. r²SCAN relaxed them with quicker settings: a coarse 2×2×2 k-mesh, a smearing of 0.2 eV, a cutoff of 400 eV, and softer PAW datasets, some with fewer semicore shells. Those also gave the guest's force constants, by central differences with the host held still. Its final energies are single points at 500 eV, with the recommended or harder datasets, on a 4×4×4 mesh in the coarse mesh's density (Harris's energy), extrapolated from a smearing of 0.1 eV to none. For those each structure was given any symmetry that it had within 0.1 Å, and stretched to those datasets' lattice, which was relaxed at 800 eV. r²SCAN+rVV10, PBEsol and RPBE gave single points at those structures on the coarse mesh, stretched to each one's own lattice (for r²SCAN+rVV10 only to first order, by the pressure), and take r²SCAN's correction for the mesh and its force constants. Each relaxed its own gases and elements.", "search": "Between them the potentials found 54 forms and tried 225 paths. r²SCAN's runs on those that could matter numbered 71 for single points, 2 for relaxations and 4 for searches for saddles. Each new saddle that converged was followed down to its ends. Twenty random cases were searched again, harder and from another seed but with the same potentials. They gave no path that was over 0.02 eV (1%) lower. The guest may push out a host atom that stays near, but the crystal has no other defect. In a real film, grain boundaries are often much faster than the lattice.", "definitions": "A migration barrier is the highest saddle of the lowest path found on which the guest can travel without end in those directions, over its lowest form. Directions are on the conventional cell's three axes. The diffusivity is a lone interstitial's, from harmonic transition-state theory for each hop found, summed over the crystal's network of them. It counts only the guest's own vibrations, and leaves out the host's, tunnelling, recrossing, expansion, melting and changes of phase. The theory fails where a barrier is under a few kT, and an error of 0.1 eV is 0.75 decades at 400 °C. The activation energy and D₀ are those of the tangent to ln D against 1/kT. The permeability is the interstitials' steady flux times a film's thickness, with 1 bar of each named gas on one side and no guest on the other. It assumes a dilute solution, surfaces in equilibrium with the gases, and that no compound of the guest forms, so under a reactive gas it's only a coefficient, to be scaled down to the guest's real activity. A relaxation volume is the defect's swelling of the crystal at a fixed shape: the rise in the cell's pressure times its volume, over the bulk modulus for an even scaling of the perfect crystal. A free crystal's can differ much where the crystal is anisotropic or its atoms shift under pressure, and a small one even in sign. The strain energy is roughly what the even swelling would release, and hasn't been taken off.", "known_errors": "We found no sound measurement for this sort of guest and host, so these values are unchecked. In tests, a still finer mesh moved barriers by up to 0.04 eV (3%) in eight cases, harder datasets at 600 eV by up to 0.01 eV (1%) in six, and a self-consistent density by as much in five. The fine mesh's own correction can be 0.2 eV (about 10%), so the path that the coarse one chose may not be quite the lowest. The cell's size wasn't tested. Relaxation volumes come from the coarse mesh, and were up to 12% off for five interstitials, and probably about 20% for copper's vacancy, though one doubtful test gave 50%. A hop that seemed to lie well under the highest had only one single point, which can miss its top.", "host": {"name": "CoSi₂", "structure": "fluorite", "space_group": "Fm-3m (225)", "r²SCAN lattice constants, Å": [5.314, 5.314, 5.314], "r²SCAN bulk modulus, under a uniform stretch with no relaxation, GPa": 198, "supercell": "192 sites, about 15 Å or more from their images", "formation energy, eV per atom": {"r²SCAN": -0.42, "r²SCAN+rVV10": -0.43, "PBEsol": -0.58, "RPBE": -0.42}, "r²SCAN mean Bader charges, e": {"Co": -1.23, "Si": 0.62}}, "traps": "In r²SCAN, the Co vacancy binds this guest by 2.03 eV. In r²SCAN, the Si vacancy binds this guest by 3.20 eV. With vacancies in equilibrium, r²SCAN has at most about 10^-6 of the guests as interstitials at 400 °C. So a measured diffusivity would be that much lower, unless the guest moves faster with vacancies, which wasn't calculated. Such traps lower the effective diffusivity, but not the steady permeation by interstitials.", "values": {"migration barrier in all three dimensions, eV": {"static": {"r²SCAN": 3.16, "r²SCAN+rVV10": 3.19, "PBEsol": 2.83, "RPBE": 2.65}, "with zero-point energies": {"r²SCAN": 3.16, "r²SCAN+rVV10": 3.2, "PBEsol": 2.84, "RPBE": 2.65}}, "agreement": "r²SCAN, r²SCAN+rVV10, PBEsol and RPBE put the lowest static barrier from 2.65 to 3.19 eV, a spread of 17% of r²SCAN's value.", "diffusivity": {"log₁₀ D, with D in m²/s": {"100 °C": {"r²SCAN": -49.1, "r²SCAN+rVV10": -49.6, "PBEsol": -44.8, "RPBE": -42.2}, "400 °C": {"r²SCAN": -30.2, "r²SCAN+rVV10": -30.5, "PBEsol": -27.8, "RPBE": -26.4}, "800 °C": {"r²SCAN": -21.5, "r²SCAN+rVV10": -21.6, "PBEsol": -20.0, "RPBE": -19.1}}, "activation energy at 400 °C, eV": {"r²SCAN": 3.14, "r²SCAN+rVV10": 3.17, "PBEsol": 2.81, "RPBE": 2.62}, "log₁₀ D₀ at 400 °C, with D₀ in m²/s": {"r²SCAN": -6.7, "r²SCAN+rVV10": -6.7, "PBEsol": -6.7, "RPBE": -6.7}}, "log₁₀ of the permeability, in atoms m⁻¹ s⁻¹": {"under Br₂": {"100 °C": {"r²SCAN": -81.2, "r²SCAN+rVV10": -78.6, "PBEsol": -69.3, "RPBE": -74.7}, "400 °C": {"r²SCAN": -37.0, "r²SCAN+rVV10": -35.6, "PBEsol": -30.4, "RPBE": -33.4}, "800 °C": {"r²SCAN": -16.4, "r²SCAN+rVV10": -15.6, "PBEsol": -12.3, "RPBE": -14.2}}, "under HBr and H₂": {"100 °C": {"r²SCAN": -88.8, "r²SCAN+rVV10": -86.2, "PBEsol": -76.8, "RPBE": -81.5}, "400 °C": {"r²SCAN": -41.4, "r²SCAN+rVV10": -40.0, "PBEsol": -34.7, "RPBE": -37.4}, "800 °C": {"r²SCAN": -19.4, "r²SCAN+rVV10": -18.5, "PBEsol": -15.2, "RPBE": -16.8}}}}, "the lowest form, in r²SCAN": {"form": "The guest is on a site of Co, 0.28 Å from its centre. An atom of Co (3.0 Å from the guest) lies off the sites, or shares one.", "guest's nearest atoms' distances, Å": {"Si": [2.56, 2.56, 2.56, 2.56, 2.8, 2.8, 2.8, 2.8], "Co": [2.98]}, "guest's Bader charge, e": -0.81, "guest's Bader volume, Å³": 20.4, "quanta of the guest's vibrations, meV": [18, 18, 19], "relaxation volume, Å³": 21.7, "strain energy of the fixed cell, eV": 0.12, "atoms around the guest (x y z from it, Å)": "Si 1.55 -1.31 -1.55; Si -1.55 -1.31 1.55; Si -1.55 -1.31 -1.55; Si 1.55 -1.31 1.55; Si -1.53 1.78 -1.53; Si 1.53 1.78 1.53; Si 1.53 1.78 -1.53; Si -1.53 1.78 1.53; Co 0.00 2.98 0.00"}, "the highest saddle for travel in all three dimensions, in r²SCAN": {"on a hop in which": "the guest moves 2.43 Å, an atom of Si moves 2.39 Å and an atom of Si moves 2.39 Å", "form": "The guest lies 1.52 Å from the nearest site, which is one of Si. Sites with no atom of their own within 0.7 Å: Si (1.5 Å from the guest), Si (1.5 Å from the guest). An atom of Si (2.2 Å from the guest) lies off the sites, or shares one. An atom of Si (2.2 Å from the guest) lies off the sites, or shares one.", "guest's nearest atoms' distances, Å": {"Si": [2.21, 2.21, 2.74, 2.74, 2.82, 2.82], "Co": [2.24, 2.24]}, "guest's Bader charge, e": -0.83, "guest's Bader volume, Å³": 17.0, "quanta of the guest's vibrations across the path, meV": [23, 37], "relaxation volume, Å³": 27.3, "strain energy of the fixed cell, eV": 0.19, "atoms around the guest (x y z from it, Å)": "Si 1.03 0.08 -1.96; Si 0.08 1.03 1.96; Co -1.00 2.00 0.12; Co 2.00 -1.00 -0.12; Si 0.56 -2.26 1.44; Si -2.26 0.56 -1.44; Si -2.34 0.54 1.48; Si 0.54 -2.34 -1.48; Co -0.80 -0.85 -2.78; Co -0.85 -0.80 2.78; Si -2.11 -2.12 1.34; Si -2.12 -2.11 -1.34; Si 3.16 0.49 1.33; Si 0.49 3.16 -1.33"}, "path": {"about": "These hops can be repeated without end, with any steps between forms that differ by under 0.35 Å, which are taken to have no barrier and aren't listed. Energies here are r²SCAN's with the quicker settings, which can be 0.1 eV or more off, over form A, which is the lowest. A form with no energy wasn't fully relaxed in DFT, and its shape may be a learned potential's.", "forms": {"A": {"energy, eV": 0.0, "form": "The guest is on a site of Co, 0.28 Å from its centre. An atom of Co (3.0 Å from the guest) lies off the sites, or shares one.", "guest's nearest atoms' distances, Å": {"Si": [2.56, 2.56, 2.56, 2.56, 2.8, 2.8, 2.8, 2.8], "Co": [2.98]}}, "B": {"energy, eV": 0.17, "form": "The guest is on a site of Co, 0.26 Å from its centre. An atom of Co (2.3 Å from the guest) lies off the sites, or shares one.", "guest's nearest atoms' distances, Å": {"Co": [2.25], "Si": [2.56, 2.56, 2.56, 2.56, 2.87, 2.87, 2.87, 2.87]}}, "C": {"energy, eV": null, "form": "The guest lies 1.49 Å from the nearest site, which is one of Si. Sites with no atom of their own within 0.7 Å: Si (1.5 Å from the guest), Si (1.5 Å from the guest). An atom of Si (2.3 Å from the guest) lies off the sites, or shares one. An atom of Si (2.3 Å from the guest) lies off the sites, or shares one.", "guest's nearest atoms' distances, Å": {"Co": [2.17, 2.55], "Si": [2.25, 2.25, 2.62, 2.63]}}, "D": {"energy, eV": null, "form": "The guest is on a site of Si, 0.22 Å from its centre. An atom of Si (2.7 Å from the guest) lies off the sites, or shares one.", "guest's nearest atoms' distances, Å": {"Co": [2.21, 2.38, 2.38, 2.38], "Si": [2.69, 2.69, 2.69, 2.71]}}}, "hops": [{"from": "A", "to": "B", "top, eV": null, "note": "No saddle was shown to join these forms. The path is a learned potential's or a straight one, which DFT checked only by single points."}, {"from": "B", "to": "C", "in which": "an atom of Co moves 1.66 Å and the guest moves 1.33 Å", "top, eV": 3.0}, {"from": "C", "to": "D", "in which": "an atom of Si moves 1.62 Å and the guest moves 1.33 Å", "top, eV": 3.11}, {"from": "D", "to": "D", "in which": "the guest moves 2.43 Å, an atom of Si moves 2.39 Å and an atom of Si moves 2.39 Å", "top, eV": 3.22}, {"from": "D", "to": "C", "in which": "an atom of Si moves 1.62 Å and the guest moves 1.33 Å", "top, eV": 3.11}, {"from": "C", "to": "B", "in which": "an atom of Co moves 1.66 Å and the guest moves 1.33 Å", "top, eV": 3.0}, {"from": "B", "to": "A", "top, eV": null, "note": "No saddle was shown to join these forms. The path is a learned potential's or a straight one, which DFT checked only by single points."}]}, "run_times": ["a perfect crystal, relaxed in r²SCAN in VASP, 4 runs (2 to 3 atoms): 62 to 189 s each on 32 vCPUs (AMD EPYC, Intel Xeon).", "a perfect crystal, relaxed in PBEsol in VASP, 3 runs (2 to 3 atoms): 34 to 140 s each on 32 vCPUs (AMD EPYC).", "a perfect crystal, relaxed in RPBE in VASP, 3 runs (2 to 3 atoms): 33 to 172 s each on 32 vCPUs (AMD EPYC, Intel Xeon).", "a perfect crystal, relaxed in r²SCAN+rVV10 in VASP, 3 runs (2 to 3 atoms): 77 to 237 s each on 32 vCPUs (AMD EPYC, Intel Xeon).", "a reference gas, relaxed in r²SCAN in VASP, with its vibrations, 3 runs (2 atoms): 171 to 225 s each on 16 vCPUs (AMD EPYC).", "a reference gas, relaxed in PBEsol in VASP, with its vibrations, 3 runs (2 atoms): 78 to 195 s each on 16 vCPUs (AMD EPYC).", "a reference gas, relaxed in RPBE in VASP, with its vibrations, 3 runs (2 atoms): 80 to 177 s each on 16 vCPUs (AMD EPYC).", "a reference gas, relaxed in r²SCAN+rVV10 in VASP, with its vibrations, 3 runs (2 atoms): 389 to 766 s each on 16 vCPUs (AMD EPYC).", "single points in r²SCAN and r²SCAN+rVV10 in VASP, with Bader charges by critic2, and r²SCAN's levels on the fine mesh, 5 runs (192 to 193 atoms): 6,969 to 18,352 s each on 32 vCPUs (AMD EPYC, Intel Xeon).", "a PBEsol single point in VASP, on the coarse mesh, 5 runs (192 to 193 atoms): 1,603 to 3,092 s each on 16 vCPUs (AMD EPYC, Intel Xeon).", "a RPBE single point in VASP, on the coarse mesh, 5 runs (192 to 193 atoms): 2,074 to 5,404 s each on 16 vCPUs (AMD EPYC, Intel Xeon).", "a search for forms and paths with the learned potential PET-OMat-S 1.0, which only proposes structures (193 atoms): 2,821 s on 8 vCPUs (AMD EPYC).", "a search with a learned potential, with no result as it ran out of memory: 37 s on 8 vCPUs (Intel Xeon).", "a search for forms and paths with the learned potential PET-MAD-S 1.6, which only proposes structures (193 atoms): 3,395 s on 32 vCPUs (AMD EPYC).", "the choice of the next runs, with any further paths from the learned potential PET-OMat-S 1.0, 7 runs: 4 to 13 s each on 4 vCPUs (AMD EPYC, Intel Xeon).", "a r²SCAN single point in VASP, to screen a proposed structure, 71 runs (193 atoms): 2,102 to 7,511 s each on 16 vCPUs (AMD EPYC, Intel Xeon).", "a r²SCAN relaxation in VASP, with the guest's force constants, 2 runs (193 atoms): 4,506 to 9,034 s each on 32 vCPUs (AMD EPYC, Intel Xeon).", "a r²SCAN search for a saddle in VASP, with the guest's force constants and a descent to its ends, 3 runs (193 atoms): 6,268 to 24,768 s each on 32 vCPUs (AMD EPYC, Intel Xeon).", "a r²SCAN search for a saddle in VASP, from an elastic band, with the guest's force constants and a descent to its ends (193 atoms): 52,644 s on 32 vCPUs (AMD EPYC).", "PBEsol single points in VASP, with and without spin, 2 runs (193 atoms): 3,850 to 4,869 s each on 16 vCPUs (AMD EPYC, Intel Xeon)."]}